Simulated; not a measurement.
{"formula": "Ga6(BO3)5F3", "space_group": "P6_3/m", "property": "Bader charges", "method": {"name": "r²SCAN, with Bader's analysis of the density", "program": "our DFT code", "known_error": "In our tests on over 100 crystals, our DFT code's and VASP's mean charges of an element differed by 0.01 e in the median, and by about 0.3 e at most, in perchlorates, where our DFT code's match a calculation with all the electrons."}, "notes": ["A Bader charge is not an oxidation state: in a salt it's usually smaller, and in an alloy it also counts how the atoms share the space.", "Our own script averages the atoms' charges, and gives any maximum of the density on a bond between two like atoms of a non-metal or metalloid to those atoms.", "The remaining notes are on the crystal's structure and ground state.", "The gap in r²SCAN is typically 20 to 30% too narrow, by our tests."], "values": {"mean_charges_e": {"Ga": 2.09, "B": 2.43, "O": -1.49, "F": -0.76}, "mean_basin_volumes_Å3": {"Ga": 6.8, "B": 1.6, "O": 13.1, "F": 12.1}}, "structure": {"cell": {"a": 8.759, "c": 8.458}, "sites": [["Ga", "12i", 0.0133, 0.3493, 0.074], ["B", "4f", "1/3", "2/3", 0.5513], ["B", "6h", 0.2333, 0.2295, 0.25], ["O", "6h", 0.3049, 0.1214, 0.25], ["O", "12i", 0.085, 0.8054, 0.1067], ["O", "12i", 0.1538, 0.5635, 0.5529], ["F", "6h", 0.1133, 0.5052, 0.25]], "relaxed_in": "r²SCAN", "starting_structure": "a guess, made by putting other elements into another crystal's structure, and relaxing or resizing it with learned potentials"}, "ground_state": {"method": "r²SCAN", "program": "our DFT code", "energy_above_hull_meV_per_atom": 0, "magnetic_order": "none"}, "run_times": {"this_property": ["Our DFT code, r²SCAN single point with Bader charges (58 atoms, 5×5×5 k-mesh): 41 s on 16 vCPUs (AMD EPYC)."]}}